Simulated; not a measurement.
{"formula": "Ni2IrTe6", "space_group": "P-31m", "property": "orbital make-up of the electronic states", "method": {"name": "r²SCAN+rVV10, with Löwdin's projections of the states", "program": "our DFT code", "known_error": "In our tests on 61 crystals, our DFT code and VASP agreed within 0.05 eV on a centre and 1 point on a share nine times in ten, but another choice of orbitals often changes a share by 10 to 60% of itself, and typically moves a centre by 0.1 eV, or by 0.3 for an early metal's d and 0.7 for a metal's p."}, "notes": ["Our DFT code projects the states on free atoms' orbitals, made orthogonal by Löwdin's method, and our own script averages over energy, so counts and shares are approximate.", "A shell's centre is the mean energy of the middle 80% of its filled states, over all its element's atoms, and its marks are the means around their 10% and 90% points. Its count includes its share of the bonds, so a formally empty shell has one too.", "Energies are from the Fermi level, and states are counted down to −12 eV, or −17 for Te 5s and Te 5p. A shell may have gaps between its marks, so its centre is a mean and needn't be a level. Weight in a distant band can pull a mark far out, and the centre too.", "Densities of states are of both spins, and are converged to about 5%, except beside narrow peaks and in dips. Those at the Fermi level are averaged over about 0.1 eV, so beside a steep edge they take in its tail.", "The rest of the states lies in shells that aren't named, such as most elements' outer s, or in no orbital, as between the atoms. Most metals' empty p shells aren't projected on, so their neighbours' counts and shares take in part of that weight.", "These states are calculated without spin–orbit coupling, which would split Ir 5d and Te 5p."], "structure": {"cell": {"a": 6.76, "c": 5.331}, "sites": [["Ni", "2c", "1/3", "2/3", 0], ["Ir", "1a", 0, 0, 0], ["Te", "6k", 0.3402, 0, 0.2436]], "relaxed_in": "r²SCAN+rVV10", "starting_structure": "a guess, made by putting other elements into another crystal's structure, and relaxing or resizing it with learned potentials"}, "values": {"filled_shells": {"Ni 3d": {"electrons_per_atom": 8.8, "centre_eV": -2.53, "lower_mark_eV": -4.0, "upper_mark_eV": -1.5}, "Ir 5d": {"electrons_per_atom": 8.1, "centre_eV": -3.02, "lower_mark_eV": -5.4, "upper_mark_eV": -1.2}, "Te 5s": {"electrons_per_atom": 1.9, "centre_eV": -11.74, "lower_mark_eV": -13.2, "upper_mark_eV": -7.4}, "Te 5p": {"electrons_per_atom": 4.1, "centre_eV": -3.57, "lower_mark_eV": -6.1, "upper_mark_eV": -0.9}}, "states_at_the_fermi_level_per_eV_per_atom": 0.37, "mean_states_per_eV_per_atom_in_ranges_from_the_fermi_level": {"−1.5 to 0 eV": 0.61, "−0.3 to 0 eV": 0.36, "0 to 0.3 eV": 0.37, "0 to 1.5 eV": 0.51}, "shares_at_the_fermi_level_percent": {"Te 5p": 65, "Ni 3d": 22, "Ir 5d": 6, "Te 5s": 3, "the rest": 4}, "states_at_the_fermi_level_per_eV_per_atom_of_its_element": {"Ni 3d": 0.36, "Ir 5d": 0.2, "Te 5s": 0.018, "Te 5p": 0.36}}, "ground_state": {"method": "r²SCAN+rVV10", "program": "our DFT code", "energy_above_hull_meV_per_atom": 2, "magnetic_order": "none"}, "notes_on_the_results": {"notes": ["Within 1.5 eV of the Fermi level the density of states, per eV and atom and averaged over about 0.1 eV, is highest (0.95) at −1.20 eV. Within 1.5 eV of the Fermi level it is lowest (0.34) at −0.10 eV."]}, "run_times": {"this_property": ["Our DFT code, r²SCAN+rVV10 single point with density of states (9 atoms, 252 k-points, 1,573-point k-mesh for the density of states): 21 s on 16 vCPUs (AMD EPYC)."]}}